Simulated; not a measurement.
{"material": "Fdd2 Ba₃P₄(010) on P-4m2 AlGaAs₂(100) [zincblende (110)]", "family": "junctions of semiconductors and insulators", "design": {"substrate": "AlGaAs2", "film": "Ba3P4", "fit": 1}, "method": "One abrupt interface between two stoichiometric slabs in vacuum, at 0 K, with the film strained to the substrate. Indices are on the axes of each space group's standard setting. Each crystal was relaxed beforehand in r²SCAN+rVV10 in VASP. The learned potential PET-MAD ranked its faces and endings, and with D3 chose the arrangement, and but for magnetic metals and some other magnets set the film's thinning and inner displacements and each slab's far face, which DFT holds as they are. r²SCAN+rVV10 in our DFT code (PAW, 480 eV, dipole correction) relaxed up to 6 Å on each side of the interface, and the same atoms of each slab alone, for up to three pairs of endings. The values are those of the pair with the highest work of separation less the cost of its two cuts, which is the potential's less what the bare slabs gain in DFT. Band edges are those of the unstrained bulk crystals in HSE06, plus any spin–orbit shift from r²SCAN in VASP, lined up by the atoms' potentials in each slab's middle, and followed to the interface along any field there.", "check_against_measurements": {"summary": "The valence offsets were compared with published measurements on 103 pairs, whatever face was measured, and the conduction offsets on 40, many of them derived from measured gaps. They were 0.91 and 0.93 eV off (root mean square). Half of the valence offsets were within 0.38 eV, but 19 missed by over 1 eV, and the worst by 3.9 eV. Sorted afterwards, those with a face that is said to be made neutral by a partly filled plane, or with a warning of a field, did no better than predicting no change, and those with a gap of over 6 eV were about 1.2 eV off. The work and the dipole are unchecked. About a fifth of the library was added after this comparison: most of its magnets, ordered alloys and semimetals, every crystal of over 24 atoms, and those with Pr, Nd or a noble gas.", "properties": {"valence offset": {"bar": "missed, with a mean error in a change of 0.92 eV, against a bar of 0.35 and 1.76 for predicting no change", "least_change_taken_as_resolved": "0.95 eV"}, "conduction offset": {"bar": "missed, with a mean error in a change of 0.70 eV, against a bar of 0.35 and 1.42 for predicting no change", "least_change_taken_as_resolved": "0.95 eV"}}}, "known_limit": "Our DFT code often warns that a k-mesh, which is shifted off Γ, lacks the crystal's symmetry. For 107 bulk crystals with that warning, the HSE06 gaps were within 0.1 eV of VASP's. Its effect on the slabs is untested.", "warnings": ["Under this face, AlGaAs₂'s ordered cell has planes with unlike shares of Ga and Al, where a random alloy's are alike. So its bare levels and the values belong to this ordering and ending, and needn't be the alloy's.", "AlGaAs₂ is a small ordered cell, which stands for a crystal whose mixed atoms are usually disordered. Its gap and band edges may differ from a random one's by a few tenths of an eV.", "Nothing tests how far the two crystals would react in time, or whether this interface could be grown. Other faces, endings or oxygen contents can give very different values."], "substrate": {"formula": "AlGaAs2", "space_group": "P-4m2", "lattice_lengths_A": [3.996, 3.996, 5.672], "face": "(100)", "cells_in_the_ending": 1, "outer_planes_before_relaxing": "AlAs, GaAs at 2.0 Å", "on_the_relaxed_bare_face": "each element's outermost atom lies at a depth of 0.0 Å for As, 0.7 Å for Al and 2.2 Å for Ga", "hse06_gap_eV": 1.75, "r2scan_rvv10_gap_without_spin_orbit_coupling_eV": 1.46, "spin_orbit_coupling_included": true, "bare_ionisation_energy_eV": 5.41, "bare_electron_affinity_eV": 3.66}, "film": {"formula": "Ba3P4", "space_group": "Fdd2", "lattice_lengths_A": [14.824, 18.217, 6.184], "face": "(010)", "cells_in_the_ending": 1, "outer_planes_before_relaxing": "BaP, BaP₂ at 1.5 Å, BaP at 2.9 Å", "on_the_relaxed_bare_face": "each element's outermost atom lies at a depth of 0.0 Å for Ba and 0.1 Å for P", "note": "The lattice lengths are the unstrained crystal's, and the bare levels the strained film's.", "hse06_gap_eV": 1.07, "r2scan_rvv10_gap_without_spin_orbit_coupling_eV": 0.64, "spin_orbit_coupling_included": true, "bare_ionisation_energy_eV": 3.36, "bare_electron_affinity_eV": 2.29}, "fit": "2 cells of Ba₃P₄(010) on 4 of AlGaAs₂(100), with [10-1] along [010], in 90.7 Å² and 166 atoms; the film is strained by +2.8% and −3.8% in the plane and +0.4% along its normal", "values": {"valence_offset_eV": 0.62, "conduction_offset_eV": -0.06, "work_of_separation_J_per_m2": 0.98, "shortest_distance_across_A": 2.41, "interface_dipole_eV": -1.44, "alignment": "between types I and II, as the two conduction edges are nearly level"}, "standard_errors": {}, "definitions": {"valence_offset_eV": "The film's valence edge less the substrate's.", "conduction_offset_eV": "The film's conduction edge less the substrate's.", "work_of_separation_J_per_m2": "The energy to part the interface into two relaxed slabs, with the film still strained.", "shortest_distance_across_A": "The shortest distance between an atom of the substrate and one of the film.", "interface_dipole_eV": "How far joining raises the film's levels against the substrate's, from where a common vacuum level puts them."}, "search": ["the learned potential PET-MAD, with D3's dispersion, relaxed 32 placings of 2 pairs of endings, and has a work of separation of 0.97 J/m² for this one", "AlGaAs₂ ends, before relaxing and in one cell of its face, in AlAs, GaAs at 2.0 Å", "Ba₃P₄ ends, before relaxing and in one cell of its face, in BaP, BaP₂ at 1.5 Å, BaP at 2.9 Å", "AlGaAs₂'s indices are on its ordered cell's axes, and its (100) is the (110) face of its parent zincblende"], "other_endings": ["in the same DFT with AlGaAs₂ ending in GaAs, AlAs at 2.0 Å, which ranks 0.11 J/m² behind: valence offset +0.67 eV, conduction offset −0.01 eV, dipole −1.49 eV and work of separation 0.87 J/m², with a bare ionisation energy of 5.52 eV for AlGaAs₂ and P–Ga nearest across (its joined cell's furthest atom, of Ba, moved 0.81 Å)"], "bonding": "shortest distance across 2.41 Å (P–Al, the film's atom first); contacts within 1.17 times their covalent radii and 0.7 Å of both atoms' shortest: P–Al 2.2 per nm² at 2.41 Å, Ba–As 6.6 per nm² at 3.07–3.80 Å", "structure": {"cell_A": [[-7.992, 0.0, 0.0], [-3.996, -11.344, 0.0], [0.0, 0.0, 60.48]], "symbols": "Ga As Al As Ga As Al As Ga As Al As Ga As Al As Ga As Al As Ga As Al As Ga As Al As Ga As Al As Ga As Al As Ga As Al As Ga As Al As Ga As Al As Ga As Al As Ga As Al As Ga As Al As Ga As Al As Ga As Al As Ga As Al As Ga As Al As Ga As Al As Ga As Al As Ga As Al As Ga As Al As Ga As Al As Ba P P Ba P P Ba Ba P P Ba P P Ba Ba P P Ba P P Ba Ba P P Ba P P Ba Ba P P Ba P P Ba Ba P P Ba P P Ba Ba P P Ba P P Ba Ba P P Ba P P Ba Ba P P Ba P P Ba Ba P P Ba P P Ba", "substrate_atoms": 96, "positions_from_the_learned_potential_A": [[-7.99, -6.09, 8.09], [-6.0, -1.59, 7.4], [-5.99, -2.83, 9.53], [-7.99, -4.24, 9.65], [-7.99, -5.69, 11.64], [-5.99, -1.46, 11.6], [-5.99, -2.84, 13.62], [-7.99, -4.25, 13.62], [-7.99, -5.67, 15.62], [-5.99, -1.42, 15.62], [-5.99, -2.84, 17.62], [-7.99, -4.25, 17.62], [-7.99, -5.67, 19.62], [-5.99, -1.42, 19.62], [-5.99, -2.84, 21.61], [-7.99, -4.25, 21.61], [-7.99, -5.67, 23.61], [-5.99, -1.42, 23.61], [-6.04, -2.85, 25.57], [-8.02, -4.27, 25.59], [-7.91, -5.67, 27.58], [-6.03, -1.37, 27.53], [-5.76, -3.11, 29.15], [-7.71, -4.38, 29.63], [-4.0, -6.09, 8.09], [-2.0, -1.59, 7.4], [-2.0, -2.83, 9.53], [-4.0, -4.24, 9.65], [-3.99, -5.69, 11.64], [-2.0, -1.46, 11.6], [-2.0, -2.84, 13.62], [-4.0, -4.25, 13.62], [-4.0, -5.67, 15.62], [-2.0, -1.42, 15.62], [-2.0, -2.84, 17.62], [-4.0, -4.25, 17.62], [-4.0, -5.67, 19.62], [-2.0, -1.42, 19.62], [-2.0, -2.84, 21.61], [-4.0, -4.25, 21.61], [-4.0, -5.67, 23.61], [-2.0, -1.42, 23.61], [-2.01, -2.83, 25.63], [-4.02, -4.23, 25.63], [-4.02, -5.61, 27.66], [-1.97, -1.45, 27.68], [-1.66, -2.87, 29.68], [-3.76, -4.27, 29.78], [-4.0, -0.42, 8.09], [-6.0, -7.26, 7.4], [-5.99, -8.5, 9.53], [-7.99, -9.91, 9.65], [-3.99, -0.02, 11.64], [-5.99, -7.13, 11.6], [-5.99, -8.51, 13.62], [-7.99, -9.92, 13.62], [-4.0, 0.0, 15.62], [-5.99, -7.09, 15.62], [-5.99, -8.51, 17.62], [-7.99, -9.92, 17.62], [-4.0, 0.0, 19.62], [-5.99, -7.09, 19.62], [-5.99, -8.51, 21.61], [-7.99, -9.92, 21.61], [-4.0, 0.0, 23.61], [-5.99, -7.09, 23.61], [-5.95, -8.49, 25.62], [-7.96, -9.9, 25.56], [-3.99, -0.05, 27.47], [-5.98, -7.12, 27.67], [-6.31, -8.57, 29.65], [-8.24, -10.06, 29.43], [-7.99, -0.42, 8.09], [-9.99, -7.26, 7.4], [-9.99, -8.5, 9.53], [-4.0, -9.91, 9.65], [-7.99, -0.02, 11.64], [-9.99, -7.13, 11.6], [-9.99, -8.51, 13.62], [-4.0, -9.92, 13.62], [0.0, 0.0, 15.62], [-9.99, -7.09, 15.62], [-9.99, -8.51, 17.62], [-4.0, -9.92, 17.62], [0.0, 0.0, 19.62], [-9.99, -7.09, 19.62], [-9.99, -8.51, 21.61], [-4.0, -9.92, 21.61], [0.0, 0.0, 23.61], [-9.99, -7.09, 23.61], [-9.98, -8.49, 25.61], [-3.97, -9.92, 25.64], [-4.08, -11.27, 27.7], [-10.01, -7.0, 27.61], [-10.27, -8.88, 29.09], [-4.25, -9.99, 29.84], [-8.8, -8.57, 53.08], [-2.98, -6.15, 52.97], [-3.62, -7.8, 51.63], [-5.64, -5.4, 51.45], [-5.79, -8.64, 51.72], [-7.35, -7.83, 50.33], [-9.58, -5.45, 50.1], [-4.68, -8.25, 48.54], [-10.35, -10.61, 48.43], [-2.83, -5.81, 47.1], [-8.75, -8.25, 47.05], [-6.65, -10.66, 46.98], [-6.09, -8.97, 45.64], [-5.77, -5.56, 45.53], [-9.76, -5.55, 43.96], [-10.09, -8.97, 43.85], [-10.65, -10.65, 42.51], [-4.76, -8.25, 42.44], [-6.82, -5.81, 42.38], [-6.37, -10.61, 41.07], [-8.66, -8.25, 40.98], [-5.66, -5.41, 39.36], [-3.37, -7.78, 39.27], [-9.82, -8.65, 37.96], [-9.75, -5.42, 37.9], [-7.65, -7.82, 37.84], [-7.1, -6.13, 36.52], [-4.73, -8.35, 36.36], [-8.7, -8.3, 34.81], [-3.13, -6.03, 34.67], [-3.57, -7.77, 33.35], [-5.51, -5.26, 32.53], [-5.68, -8.54, 33.35], [-7.1, -7.86, 31.83], [-9.55, -5.65, 31.87], [-2.81, -2.89, 53.08], [-4.98, -0.48, 52.97], [-5.62, -2.13, 51.63], [-11.63, -11.07, 51.45], [-7.79, -2.97, 51.72], [-1.36, -2.16, 50.33], [-7.58, -11.12, 50.1], [-6.67, -2.58, 48.54], [-4.36, -4.94, 48.43], [-4.82, -0.14, 47.1], [-2.76, -2.58, 47.05], [-8.65, -4.98, 46.98], [-8.09, -3.3, 45.64], [-11.76, -11.23, 45.53], [-7.76, -11.22, 43.96], [-4.1, -3.3, 43.85], [-4.66, -4.98, 42.51], [-6.76, -2.58, 42.44], [-0.83, -0.13, 42.38], [-8.37, -4.94, 41.07], [-2.67, -2.58, 40.98], [-11.65, -11.09, 39.36], [-5.37, -2.11, 39.27], [-3.82, -2.97, 37.96], [-7.76, -11.09, 37.9], [-1.66, -2.15, 37.84], [-1.11, -0.48, 36.47], [-6.75, -2.75, 36.31], [-2.78, -2.78, 34.85], [-5.16, -0.45, 34.72], [-5.62, -2.1, 33.26], [-11.63, -11.04, 32.97], [-7.74, -3.0, 33.21], [-1.41, -2.21, 32.0], [-7.38, -11.17, 32.15]], "relaxed_positions_A": [[-7.99, -6.09, 8.09], [-6.0, -1.59, 7.4], [-5.99, -2.83, 9.53], [-7.99, -4.24, 9.65], [-7.99, -5.69, 11.64], [-5.99, -1.46, 11.6], [-5.99, -2.84, 13.62], [-7.99, -4.25, 13.62], [-7.99, -5.67, 15.62], [-5.99, -1.42, 15.62], [-5.99, -2.84, 17.62], [-7.99, -4.25, 17.62], [-7.99, -5.67, 19.62], [-5.99, -1.42, 19.62], [-5.99, -2.84, 21.61], [-7.99, -4.25, 21.61], [-7.99, -5.67, 23.61], [-5.99, -1.42, 23.61], [-6.04, -2.85, 25.59], [-8.02, -4.27, 25.59], [-7.91, -5.66, 27.6], [-6.04, -1.37, 27.55], [-5.78, -3.09, 29.2], [-7.72, -4.38, 29.64], [-4.0, -6.09, 8.09], [-2.0, -1.59, 7.4], [-2.0, -2.83, 9.53], [-4.0, -4.24, 9.65], [-3.99, -5.69, 11.64], [-2.0, -1.46, 11.6], [-2.0, -2.84, 13.62], [-4.0, -4.25, 13.62], [-4.0, -5.67, 15.62], [-2.0, -1.42, 15.62], [-2.0, -2.84, 17.62], [-4.0, -4.25, 17.62], [-4.0, -5.67, 19.62], [-2.0, -1.42, 19.62], [-2.0, -2.84, 21.61], [-4.0, -4.25, 21.61], [-4.0, -5.67, 23.61], [-2.0, -1.42, 23.61], [-2.01, -2.83, 25.64], [-4.02, -4.24, 25.62], [-4.03, -5.6, 27.67], [-1.98, -1.45, 27.68], [-1.67, -2.87, 29.7], [-3.78, -4.28, 29.77], [-4.0, -0.42, 8.09], [-6.0, -7.26, 7.4], [-5.99, -8.5, 9.53], [-7.99, -9.91, 9.65], [-3.99, -0.02, 11.64], [-5.99, -7.13, 11.6], [-5.99, -8.51, 13.62], [-7.99, -9.92, 13.62], [-4.0, 0.0, 15.62], [-5.99, -7.09, 15.62], [-5.99, -8.51, 17.62], [-7.99, -9.92, 17.62], [-4.0, 0.0, 19.62], [-5.99, -7.09, 19.62], [-5.99, -8.51, 21.61], [-7.99, -9.92, 21.61], [-4.0, 0.0, 23.61], [-5.99, -7.09, 23.61], [-5.96, -8.49, 25.63], [-7.96, -9.91, 25.57], [-4.0, -0.05, 27.49], [-5.97, -7.12, 27.67], [-6.29, -8.56, 29.66], [-8.24, -10.04, 29.42], [-7.99, -0.42, 8.09], [-9.99, -7.26, 7.4], [-9.99, -8.5, 9.53], [-4.0, -9.91, 9.65], [-7.99, -0.02, 11.64], [-9.99, -7.13, 11.6], [-9.99, -8.51, 13.62], [-4.0, -9.92, 13.62], [0.0, 0.0, 15.62], [-9.99, -7.09, 15.62], [-9.99, -8.51, 17.62], [-4.0, -9.92, 17.62], [0.0, 0.0, 19.62], [-9.99, -7.09, 19.62], [-9.99, -8.51, 21.61], [-4.0, -9.92, 21.61], [0.0, 0.0, 23.61], [-9.99, -7.09, 23.61], [-9.98, -8.49, 25.62], [-3.97, -9.93, 25.64], [-4.08, -11.28, 27.71], [-10.01, -7.0, 27.63], [-10.28, -8.89, 29.11], [-4.26, -10.01, 29.86], [-8.81, -8.57, 53.11], [-2.99, -6.15, 53.0], [-3.63, -7.81, 51.66], [-5.64, -5.41, 51.47], [-5.79, -8.65, 51.75], [-7.36, -7.83, 50.35], [-9.58, -5.45, 50.13], [-4.68, -8.26, 48.57], [-10.36, -10.62, 48.45], [-2.83, -5.82, 47.13], [-8.76, -8.26, 47.07], [-6.66, -10.66, 47.01], [-6.1, -8.98, 45.67], [-5.77, -5.56, 45.55], [-9.77, -5.56, 43.99], [-10.1, -8.97, 43.88], [-10.66, -10.66, 42.54], [-4.77, -8.25, 42.47], [-6.83, -5.81, 42.41], [-6.37, -10.62, 41.1], [-8.67, -8.25, 41.01], [-5.66, -5.42, 39.39], [-3.38, -7.79, 39.29], [-9.82, -8.65, 37.98], [-9.76, -5.42, 37.93], [-7.66, -7.83, 37.86], [-7.09, -6.12, 36.56], [-4.73, -8.33, 36.38], [-8.68, -8.28, 34.84], [-3.07, -6.07, 34.65], [-3.56, -7.81, 33.34], [-5.49, -5.3, 32.58], [-5.67, -8.59, 33.34], [-7.08, -7.86, 31.82], [-9.56, -5.68, 31.86], [-2.82, -2.9, 53.11], [-4.99, -0.48, 53.0], [-5.63, -2.14, 51.66], [-11.64, -11.08, 51.47], [-7.79, -2.98, 51.75], [-1.36, -2.16, 50.35], [-7.59, -11.13, 50.13], [-6.68, -2.59, 48.57], [-4.36, -4.95, 48.45], [-4.83, -0.14, 47.13], [-2.77, -2.59, 47.07], [-8.66, -4.99, 47.01], [-8.09, -3.3, 45.67], [-11.77, -11.24, 45.55], [-7.77, -11.23, 43.99], [-4.1, -3.3, 43.88], [-4.66, -4.99, 42.54], [-6.77, -2.58, 42.47], [-0.83, -0.14, 42.41], [-8.37, -4.94, 41.1], [-2.67, -2.58, 41.01], [-11.66, -11.09, 39.39], [-5.38, -2.11, 39.29], [-3.83, -2.98, 37.98], [-7.76, -11.09, 37.93], [-1.66, -2.15, 37.86], [-1.1, -0.47, 36.5], [-6.75, -2.75, 36.33], [-2.76, -2.78, 34.88], [-5.12, -0.5, 34.69], [-5.62, -2.14, 33.24], [-11.66, -11.11, 33.07], [-7.75, -3.05, 33.22], [-1.44, -2.24, 32.01], [-7.39, -11.16, 32.15]], "largest_force_eV_per_A": 0.033}, "run_times": ["structure search with the learned potential PET-MAD and D3 (166 atoms): 280 s on 16 vCPUs (AMD EPYC).", "r²SCAN+rVV10 potentials and edges of a bulk crystal in our DFT code, 2 runs (4 to 14 atoms): 7 to 18 s each on 16 vCPUs (Intel Xeon).", "HSE06 band edges of a bulk crystal in our DFT code, 2 runs (4 to 14 atoms): 9 to 19 s each on 16 vCPUs (AMD EPYC).", "r²SCAN+rVV10 relaxation of a slab in our DFT code, 5 runs (70 to 166 atoms): 68 to 589 s each on 16 vCPUs (AMD EPYC, Intel Xeon).", "r²SCAN+rVV10 single point of a slab in our DFT code, 5 runs (70 to 166 atoms): 57 to 259 s each on 16 vCPUs (AMD EPYC, Intel Xeon)."]}